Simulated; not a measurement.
{"property": "local vibrational modes of a defect", "host": "wurtzite GaN", "formula": "GaN", "defect": "Na on a site of Ga", "symbol": "Na_Ga", "charge": "0", "space_group_of_the_host": "P6_3mc", "series": ["Local modes of an atom on a site of Ga in wurtzite GaN", "Local modes of Na_Ga in wurtzite GaN, by charge", "Local modes of Na_Ga(0) across hosts"], "method": "Every value is calculated by DFT, and not measured, in the plane-wave PAW program VASP 6.6.1, and is in the meta-GGA r²SCAN unless it's under another method's name. The cell has 72 sites, on the lattice of r²SCAN in our DFT code, with one mean-value k-point, a cutoff of 500 eV and the PAW files Ga_d_GW, N_GW_new and Na_pv. Each run began with a rough one in PBEsol. The form and spin that it starts from were the lowest at this charge in HSE06, in a search of many sites, shapes and spins in our DFT code, in which this charge is stable for some Fermi levels. That leaves out states whose carrier spreads into the host's bands. Such a search misses a lower form in about 4% of cases. r²SCAN relaxed that start, and moved the light atom (Na#1) by ±0.02 Å along three axes. The other force constants began as the perfect supercell's in r²SCAN, with guessed springs for new bonds. Those that a local mode needs were then calculated, by further moves along it, until at least 95% of it lay along calculated moves. That analysis is by our own code. To compare methods, the screened hybrid HSE06 and the GGAs PBEsol and RPBE were each set to relax the defect in that cell, and to move it there along the highest of those modes, up to three (only the highest of a degenerate set), allowing for a small change in their shape. All keep that one lattice. Each method's own would change its values. There is no dispersion term, spin–orbit coupling, temperature or zero-point expansion of the lattice.", "lab_check": "For modes of heavier atoms, r²SCAN passed a check against 45 measured lines in semiconductors, with none in an oxide. It found no mode for one. Its harmonic values of the rest were 2.0% off on average and 9% at worst, and its changes between defects in one host were 8% off, with the right sign in 269 of the 270 that were over 3%. HSE06 was about 2% off, and PBEsol and RPBE 3 to 4% too low. Over both H and heavier atoms, 45 isotope shifts were 4.6% off. Most of the measured lines were read in abstracts, reviews and tables, and no mode in a gap of the host's bands was among them.", "known_error": "In 95 defects in oxides, nitrides and other crystals with wide gaps, a cell of about twice this size changed local modes by 0.5% on average and 2.6% at most, but for one that relaxed otherwise. A 2×2×2 k-mesh changed those of about 120 defects by 0.2% on average and 3% at most. Harder PAW files at 950 eV changed 115 defects' modes by 0.5% on average and 7% at most. Moving every atom changed three defects' by at most 0.2%. A mode near a band's edge can count as local in one cell and not in another, and one can be missed if it's weakly localised, above all in a gap, or if it lies mostly on a displaced neighbour. Under 1,000 cm⁻¹ HSE06's values, which come from its forces, are now and then rough. ", "definitions": "A local mode here lies outside the perfect crystal's phonon bands (over 1% above their top, or in a gap and 2.5% clear of them), and has at least 30% of its kinetic energy on the light atoms and their neighbours. The defect's other atoms may have modes of their own, which are given apart, and only where they were calculated and lie over 2% above the bands. The point group is that of the atoms within about 3 Å of the defect, to 0.05 Å. Modes that it makes degenerate are given as one, at their mean, since the cell's shape and its k-points can split them, and can lower the point group too. Wavenumbers are harmonic unless they're called anharmonic, and are for each element's commonest isotope. Whether a mode shows in infrared absorption or Raman scattering isn't calculated. A light atom's force constants and own wavenumbers are with every other atom held, along its three principal axes, and aren't lines of a spectrum. Its quartiles are those of the wavenumbers among which its kinetic energy along that axis is shared once all atoms move. Inside the host's bands these are rough, since they rest mostly on the perfect crystal's force constants, and are no sharp lines. A small v is a vacancy.", "notes": ["In r²SCAN an empty level lies only 0.13 eV above a filled one of the same spin, which can soften its modes too much."], "structure_in_r²SCAN": {"shape": "One Na lies on a 4-fold site of Ga, with 4 N at 2.19 to 2.22 Å.", "point_group": "Cs, but within 0.15 Å of C3v", "atoms_Å": {"Na#1": "0.000 0.000 0.000", "N#2": "-0.007 2.083 -0.660", "N#3": "-0.004 0.007 2.207", "N#4": "-1.841 -1.028 -0.673", "N#5": "1.838 -1.040 -0.673"}, "largest_force_left_eV/Å": 0.009}, "electrons_in_r²SCAN": {"net_spin_μB": 2, "moments_in_the_atoms'_spheres_μB": {"N#2": 0.14, "N#3": 0.12, "N#4": 0.42, "N#5": 0.45}, "least_gap_within_one_spin_at_the_k_point_eV": 0.13, "energies_of_other_net_spins_above_it_unrelaxed_eV": {"0 μB, with every electron paired (opposed spins weren't tried, and may lie lower)": 0.42, "4 μB": 3.34}}, "top_of_the_host's_phonon_bands_in_r²SCAN": "742 cm⁻¹, from the force constants of a perfect cell of 156 sites. Those lack the long-range field of the longest longitudinal optical waves, which may lie higher, or in a gap. Without that field a gap among the optical bands can also close, and a mode in it then isn't listed.", "local_modes": [{"r²SCAN_wavenumber_cm⁻¹": 503, "degeneracy": 1, "lies": "in the gap between the host's phonon bands, from 342 to 538 cm⁻¹", "motion": "It mainly stretches N#2–Na#1.", "shares_of_its_kinetic_energy": {"N#2": 0.66, "Na#1": 0.16}, "moves_for_a_longest_of_1": {"Na#1": "-0.01 -0.36 0.13", "N#2": "0.01 0.94 -0.33", "N#3": "0.00 0.00 -0.13", "N#4": "0.12 0.09 0.06", "N#5": "-0.08 0.06 0.03"}, "changes_of_bonds_with_those_moves": {"Na#1–N#2": 1.38, "Na#1–N#3": -0.27, "Na#1–N#4": -0.3, "Na#1–N#5": -0.22}, "isotopes_in_r²SCAN": [{"change": "¹⁵N in place of ¹⁴N at N#2", "wavenumber_cm⁻¹": 493, "shift_cm⁻¹": -9.8}], "by_method_cm⁻¹": {"r²SCAN": 503, "HSE06": 511, "PBEsol": 474, "RPBE": 496}, "methods'_range_as_%_of_their_mean": 7.5}, {"r²SCAN_wavenumber_cm⁻¹": 492, "degeneracy": 1, "lies": "in the gap between the host's phonon bands, from 342 to 538 cm⁻¹", "motion": "It mainly stretches N#3–Na#1.", "shares_of_its_kinetic_energy": {"N#3": 0.68, "Na#1": 0.1}, "moves_for_a_longest_of_1": {"Na#1": "0.00 -0.05 -0.30", "N#2": "0.00 0.12 -0.01", "N#3": "-0.01 0.04 1.00", "N#4": "0.07 0.04 0.06", "N#5": "-0.06 0.03 0.06"}, "changes_of_bonds_with_those_moves": {"Na#1–N#3": 1.3, "Na#1–N#4": -0.21, "Na#1–N#5": -0.19}, "isotopes_in_r²SCAN": [{"change": "¹⁵N in place of ¹⁴N at N#3", "wavenumber_cm⁻¹": 481, "shift_cm⁻¹": -11.5}], "by_method_cm⁻¹": {"r²SCAN": 492, "HSE06": 496, "PBEsol": 455, "RPBE": 475}, "methods'_range_as_%_of_their_mean": 8.6}, {"r²SCAN_wavenumber_cm⁻¹": 475, "degeneracy": 1, "lies": "in the gap between the host's phonon bands, from 342 to 538 cm⁻¹", "shares_of_its_kinetic_energy": {"N#4": 0.45, "N#5": 0.3, "Na#1": 0.14}, "moves_for_a_longest_of_1": {"Na#1": "0.44 0.00 0.02", "N#2": "-0.02 0.07 -0.02", "N#4": "-0.82 -0.46 -0.35", "N#5": "-0.67 0.37 0.29"}, "changes_of_bonds_with_those_moves": {"Na#1–N#4": 1.37, "Na#1–N#5": -1.17}, "by_method_cm⁻¹": {"r²SCAN": 475, "HSE06": 455, "PBEsol": 469, "RPBE": 489}, "methods'_range_as_%_of_their_mean": 7.2}, {"r²SCAN_wavenumber_cm⁻¹": 464, "degeneracy": 1, "lies": "in the gap between the host's phonon bands, from 342 to 538 cm⁻¹", "motion": "It's mostly a motion of other atoms, with under a tenth of its kinetic energy on Na#1.", "shares_of_its_kinetic_energy": {"N#5": 0.45, "N#4": 0.29, "Na#1": 0.04, "N#2": 0.03}, "moves_for_a_longest_of_1": {"Na#1": "-0.04 0.18 0.16", "N#2": "0.00 0.25 -0.08", "N#3": "0.00 0.01 0.13", "N#4": "-0.65 -0.38 -0.28", "N#5": "0.81 -0.47 -0.35"}, "changes_of_bonds_with_those_moves": {"Na#1–N#2": 0.14, "Na#1–N#4": 0.9, "Na#1–N#5": 1.17}}], "light_atoms_in_r²SCAN": [{"atom": "Na#1", "neighbours_Å": {"N#2": 2.185, "N#3": 2.207, "N#4": 2.214, "N#5": 2.216}, "principal_axes": [{"axis": "-0.05 -0.97 0.25", "force_constant_eV/Å²": 7.81, "own_wavenumber_cm⁻¹": 304, "quartiles_cm⁻¹": [200, 260, 310]}, {"axis": "0.19 0.24 0.95", "force_constant_eV/Å²": 6.83, "own_wavenumber_cm⁻¹": 284, "quartiles_cm⁻¹": [180, 260, 290]}, {"axis": "0.98 -0.09 -0.17", "force_constant_eV/Å²": 6.64, "own_wavenumber_cm⁻¹": 280, "quartiles_cm⁻¹": [190, 250, 280]}]}], "bonds_by_method_Å": {"mean from Na#1 to N#2, N#3, N#4 and N#5": {"r²SCAN": 2.206, "HSE06": 2.218, "PBEsol": 2.213, "RPBE": 2.196}}, "host_crystal": {"primitive_cell_Å": ["3.1839 0.0000 0.0000", "-1.5920 2.7574 0.0000", "0.0000 0.0000 5.1846"], "supercell_matrices": {"72 sites": [[-2, 1, 1], [2, -1, 1], [3, 3, 1]]}}, "run_times": ["r²SCAN relaxation, force constants and local modes, in VASP, in the small cell (72 atoms): 13,080 s on 16 vCPUs (AMD EPYC).", "HSE06 relaxation and displacements, in VASP, in the small cell (72 atoms): 5,281 s on 32 vCPUs (Intel Xeon).", "PBEsol relaxation and displacements, in VASP, in the small cell (72 atoms): 1,720 s on 16 vCPUs (AMD EPYC).", "RPBE relaxation and displacements, in VASP, in the small cell (72 atoms): 1,308 s on 16 vCPUs (Intel Xeon).", "r²SCAN single point at another spin, in VASP, in the small cell, 2 runs (72 atoms): 113 to 256 s each on 16 vCPUs (AMD EPYC)."]}